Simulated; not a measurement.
{"material": "P2₁/m HfSe₃(001) on F-43m AlP(110)", "family": "junctions of semiconductors and insulators", "design": {"substrate": "AlP", "film": "HfSe3", "fit": 1}, "method": "One abrupt interface between two stoichiometric slabs in vacuum, at 0 K, with the film strained to the substrate. Indices are on the axes of each space group's standard setting. Each crystal was relaxed beforehand in r²SCAN+rVV10 in VASP. The learned potential PET-MAD ranked its faces and endings, and with D3 chose the arrangement, and but for magnetic metals and some other magnets set the film's thinning and inner displacements and each slab's far face, which DFT holds as they are. r²SCAN+rVV10 in our DFT code (PAW, 480 eV, dipole correction) relaxed up to 6 Å on each side of the interface, and the same atoms of each slab alone, for up to three pairs of endings. The values are those of the pair with the highest work of separation less the cost of its two cuts, which is the potential's less what the bare slabs gain in DFT. Band edges are those of the unstrained bulk crystals in HSE06, plus any spin–orbit shift from r²SCAN in VASP, lined up by the atoms' potentials in each slab's middle, and followed to the interface along any field there.", "check_against_measurements": {"summary": "The valence offsets were compared with published measurements on 103 pairs, whatever face was measured, and the conduction offsets on 40, many of them derived from measured gaps. They were 0.91 and 0.93 eV off (root mean square). Half of the valence offsets were within 0.38 eV, but 19 missed by over 1 eV, and the worst by 3.9 eV. Sorted afterwards, those with a face that is said to be made neutral by a partly filled plane, or with a warning of a field, did no better than predicting no change, and those with a gap of over 6 eV were about 1.2 eV off. The work and the dipole are unchecked. About a fifth of the library was added after this comparison: most of its magnets, ordered alloys and semimetals, every crystal of over 24 atoms, and those with Pr, Nd or a noble gas.", "properties": {"valence offset": {"bar": "missed, with a mean error in a change of 0.92 eV, against a bar of 0.35 and 1.76 for predicting no change", "least_change_taken_as_resolved": "0.95 eV"}, "conduction offset": {"bar": "missed, with a mean error in a change of 0.70 eV, against a bar of 0.35 and 1.42 for predicting no change", "least_change_taken_as_resolved": "0.95 eV"}}}, "known_limit": "Our DFT code often warns that a k-mesh, which is shifted off Γ, lacks the crystal's symmetry. For 107 bulk crystals with that warning, the HSE06 gaps were within 0.1 eV of VASP's. Its effect on the slabs is untested.", "warnings": ["Nothing tests how far the two crystals would react in time, or whether this interface could be grown. Other faces, endings or oxygen contents can give very different values."], "caution": "Some of these results are doubtful; see the notes after them.", "substrate": {"formula": "AlP", "space_group": "F-43m", "lattice_lengths_A": [5.464, 5.464, 5.464], "face": "(110)", "cells_in_the_ending": 1, "outer_planes_before_relaxing": "AlP, AlP at 1.9 Å", "on_the_relaxed_bare_face": "each element's outermost atom lies at a depth of 0.0 Å for P and 0.6 Å for Al", "hse06_gap_eV": 2.27, "r2scan_rvv10_gap_without_spin_orbit_coupling_eV": 1.86, "spin_orbit_coupling_included": false, "bare_ionisation_energy_eV": 6.29, "bare_electron_affinity_eV": 4.02}, "film": {"formula": "HfSe3", "space_group": "P2_1/m", "lattice_lengths_A": [5.377, 3.723, 9.495], "face": "(001)", "cells_in_the_ending": 1, "outer_planes_before_relaxing": "Se₂, Hf at 1.6 Å, Se at 2.6 Å", "on_the_relaxed_bare_face": "each element's outermost atom lies at a depth of 0.0 Å for Se and 1.6 Å for Hf", "note": "The lattice lengths are the unstrained crystal's, and the bare levels the strained film's.", "hse06_gap_eV": 0.83, "r2scan_rvv10_gap_without_spin_orbit_coupling_eV": 0.45, "spin_orbit_coupling_included": true, "bare_ionisation_energy_eV": 5.74, "bare_electron_affinity_eV": 4.92}, "fit": "1 cell of HfSe₃(001) on 1 of AlP(110), with [010] along [1-10], in 21.1 Å² and 44 atoms; the film is strained by +3.8% and +1.6% in the plane and −1.3% along its normal", "values": {"valence_offset_eV": -0.49, "conduction_offset_eV": -1.93, "work_of_separation_J_per_m2": 0.36, "shortest_distance_across_A": 2.92, "interface_dipole_eV": -1.03, "alignment": "staggered (type II), with the lower conduction edge in HfSe₃ and the higher valence edge in AlP"}, "standard_errors": {"valence_offset_eV": 0.2, "conduction_offset_eV": 0.2, "interface_dipole_eV": 0.2}, "definitions": {"valence_offset_eV": "The film's valence edge less the substrate's.", "conduction_offset_eV": "The film's conduction edge less the substrate's.", "work_of_separation_J_per_m2": "The energy to part the interface into two relaxed slabs, with the film still strained.", "shortest_distance_across_A": "The shortest distance between an atom of the substrate and one of the film.", "interface_dipole_eV": "How far joining raises the film's levels against the substrate's, from where a common vacuum level puts them.", "standard_errors": "Rough allowances for tied endings, a field in a slab, charge in r²SCAN's bands or a semimetal's gap on the k-mesh. They aren't statistical, and leave out the method's own error."}, "search": ["the learned potential PET-MAD, with D3's dispersion, relaxed 32 placings, and has a work of separation of 0.45 J/m² for this one", "AlP ends, before relaxing and in one cell of its face, in AlP, AlP at 1.9 Å", "HfSe₃ ends, before relaxing and in one cell of its face, in Se₂, Hf at 1.6 Å, Se at 2.6 Å"], "other_endings": [], "bonding": "shortest distance across 2.92 Å (Se–Al, the film's atom first); contacts within 1.17 times their covalent radii and 0.7 Å of both atoms' shortest: none", "structure": {"cell_A": [[3.863, 0.0, 0.0], [0.0, 5.464, 0.0], [0.0, 0.0, 60.48]], "symbols": "Al P Al P Al P Al P Al P Al P Al P Al P Al P Al P Se Se Hf Se Se Hf Se Se Se Se Hf Se Se Hf Se Se Se Se Hf Se Se Hf Se Se", "substrate_atoms": 20, "positions_from_the_learned_potential_A": [[1.93, 2.33, 8.47], [3.86, 1.22, 7.86], [3.86, 0.0, 9.89], [1.93, 4.1, 9.98], [1.93, 2.72, 11.92], [0.0, 1.34, 11.88], [0.0, 0.0, 13.83], [1.93, 4.1, 13.83], [1.93, 2.73, 15.76], [0.0, 1.37, 15.76], [0.0, 0.0, 17.69], [1.93, 4.1, 17.69], [1.93, 2.73, 19.62], [0.0, 1.37, 19.62], [3.86, 5.46, 21.56], [1.93, 4.09, 21.54], [1.93, 2.75, 23.51], [3.86, 1.38, 23.48], [3.86, 5.22, 25.19], [1.92, 3.98, 25.47], [1.92, 2.58, 52.6], [1.94, 0.23, 52.62], [0.0, 1.4, 51.04], [0.0, 4.13, 50.06], [1.94, 1.4, 49.11], [1.94, 4.13, 48.14], [0.0, 5.29, 46.56], [0.01, 2.96, 46.54], [1.93, 1.31, 43.32], [1.95, 4.44, 43.32], [0.0, 0.14, 41.73], [0.0, 2.88, 40.77], [1.94, 0.14, 39.81], [1.94, 2.87, 38.84], [0.0, 4.04, 37.26], [0.01, 1.71, 37.25], [1.93, 0.06, 34.03], [1.95, 3.19, 34.03], [0.0, 4.36, 32.44], [0.0, 1.61, 31.47], [1.94, 4.37, 30.5], [1.93, 1.63, 29.56], [3.86, 2.88, 28.14], [0.01, 0.55, 27.78]], "relaxed_positions_A": [[1.93, 2.33, 8.47], [3.86, 1.22, 7.86], [3.86, 0.0, 9.89], [1.93, 4.1, 9.98], [1.93, 2.72, 11.92], [0.0, 1.34, 11.88], [0.0, 0.0, 13.83], [1.93, 4.1, 13.83], [1.93, 2.73, 15.76], [0.0, 1.37, 15.76], [0.0, 0.0, 17.69], [1.93, 4.1, 17.69], [1.93, 2.73, 19.62], [0.0, 1.37, 19.62], [3.86, 5.46, 21.54], [1.93, 4.08, 21.56], [1.93, 2.74, 23.52], [3.86, 1.38, 23.48], [3.86, 5.16, 25.1], [1.93, 3.96, 25.52], [1.92, 2.6, 52.72], [1.94, 0.25, 52.73], [-0.0, 1.42, 51.15], [0.0, 4.15, 50.18], [1.93, 1.42, 49.22], [1.93, 4.15, 48.25], [-0.0, 5.32, 46.67], [0.0, 2.98, 46.66], [1.92, 1.34, 43.44], [1.94, 4.47, 43.44], [0.0, 0.17, 41.85], [0.0, 2.9, 40.89], [1.93, 0.17, 39.92], [1.93, 2.9, 38.96], [-0.0, 4.06, 37.38], [0.0, 1.73, 37.36], [1.92, 0.09, 34.14], [1.94, 3.21, 34.14], [0.0, 4.38, 32.56], [0.0, 1.63, 31.59], [1.93, 4.39, 30.63], [1.93, 1.64, 29.66], [3.86, 2.91, 28.26], [0.0, 0.59, 27.88]], "largest_force_eV_per_A": 0.025}, "notes_on_the_results": {"warnings": ["In the slab of HfSe₃, the elements' potentials have shifted from the bulk's by amounts that differ by 0.25 eV, and their mean places its edges.", "In r²SCAN's narrower gaps the two crystals' bands overlap, so charge that passes between them may make the offsets too small."]}, "run_times": ["structure search with the learned potential PET-MAD and D3 (44 atoms): 85 s on 16 vCPUs (AMD EPYC).", "r²SCAN+rVV10 potentials and edges of a bulk crystal in our DFT code, 2 runs (2 to 8 atoms): 6 to 12 s each on 16 vCPUs (AMD EPYC).", "HSE06 band edges of a bulk crystal in our DFT code, 2 runs (2 to 8 atoms): 4 to 15 s each on 16 vCPUs (AMD EPYC).", "r²SCAN+rVV10 relaxation of a slab in our DFT code, 3 runs (20 to 44 atoms): 16 to 140 s each on 16 vCPUs (AMD EPYC).", "r²SCAN+rVV10 single point of a slab in our DFT code, 3 runs (20 to 44 atoms): 6 to 40 s each on 16 vCPUs (AMD EPYC)."]}